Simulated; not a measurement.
{"formula": "CsCu2AtCl2", "space_group": "P2_1/m", "property": "Bader charges", "method": {"name": "r²SCAN+rVV10, with Bader's analysis of the density", "program": "our DFT code", "known_error": "In our tests on over 100 crystals, our DFT code's and VASP's mean charges of an element differed by 0.01 e in the median, and by about 0.3 e at most, in perchlorates, where our DFT code's match a calculation with all the electrons."}, "notes": ["A Bader charge is not an oxidation state: in a salt it's usually smaller, and in an alloy it also counts how the atoms share the space.", "Our own script averages the atoms' charges, and gives any maximum of the density on a bond between two like atoms of a non-metal or metalloid to those atoms.", "The values leave out spin–orbit coupling.", "The remaining notes are on the crystal's structure and ground state.", "Nearly all the compounds of At from which the hull is built are copies of like elements' compounds, so a missing competing phase is likelier than usual.", "Spin–orbit coupling, left out unless a result names it, is strong in At. In our r²SCAN tests it raised four astatides' formation energies by 0.2 eV per At atom, lowered KAtF₄'s by as much, and narrowed the astatides' gaps by up to 0.9 eV.", "r²SCAN+rVV10 puts Cu's and Ag's filled d levels too high, so such a compound's gap is typically 1 to 2 eV too narrow, and can close.", "With spin–orbit coupling a gap in r²SCAN+rVV10 is usually too narrow, so it needn't be nearer the real one than the gap without."], "values": {"mean_charges_e": {"Cs": 0.85, "Cu": 0.42, "At": -0.26, "Cl": -0.72}, "mean_basin_volumes_Å3": {"Cs": 36.7, "Cu": 13.8, "At": 45.2, "Cl": 29.5}}, "structure": {"cell": {"a": 7.365, "b": 5.473, "c": 8.98, "beta": 111.35}, "sites": [["Cs", "2e", 0.1748, 0.25, 0.3802], ["Cu", "4f", 0.3903, 0.5072, 0.8571], ["At", "2e", 0.7302, 0.25, 0.924], ["Cl", "2e", 0.1173, 0.25, 0.7431], ["Cl", "2e", 0.6382, 0.25, 0.3676]], "relaxed_in": "r²SCAN+rVV10", "starting_structure": "a guess, made by putting other elements into another crystal's structure, with its cell estimated from like compounds, by learned potentials and a fit to DFT's volumes"}, "ground_state": {"method": "r²SCAN+rVV10", "program": "our DFT code", "energy_above_hull_meV_per_atom": 0, "magnetic_order": "none"}, "run_times": {"this_property": ["Our DFT code, r²SCAN+rVV10 single point with Bader charges (12 atoms, 120 k-points): 35 s on 16 vCPUs (Intel Xeon)."]}}